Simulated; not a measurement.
{"material": "amorphous Si₁₈Ga₇Se₅₆.₂Te₁₈.₈", "family": "chalcogenide glasses", "design": {"Ge": 0, "As": 0, "Sb": 0, "Si": 18, "Ga": 7, "chalcogens": {"Se": 75, "Te": 25}}, "nominal_atomic_percent": {"Si": 18, "Ga": 7, "Se": 56.25, "Te": 18.75}, "method": "One small cell of this glass, which a learned potential quenched from the melt. r²SCAN-D3 in the DFT code relaxed the atoms without spin, in a cell whose volume the potential had set, and HSE06 was run on the result. A gap lies between a cell's highest filled and lowest empty levels at Γ. The gap without tail states leaves about four orbitals per hundred atoms out of each band. The formation energy is from the elements' crystals, with no correction. The quench is many orders of magnitude faster than any real melt's, and the glass has no hydrogen or pores, so a deposited film may be denser or lighter. This composition may crystallise or unmix when it is really melted. In tests r²SCAN-D3 lowered the potential's resting cells by 20 to 75 meV/atom, so the potential's structures are approximate.", "check_against_measurements": "None of these values has been checked against measurements.", "atoms_in_the_cell": {"Ga": 6, "Se": 46, "Si": 15, "Te": 15}, "shows_crystalline_order": false, "formation_energy_ev_per_atom": -0.296, "r2scan_gap_ev": 1.082, "r2scan_gap_without_tail_states_ev": 1.698, "hse06_gap_ev": 1.581, "hse06_gap_without_tail_states_ev": 2.208, "relaxation": {"converged": true, "steps": 27, "energy_change_ev": -2.932, "largest_force_left_ev_per_angstrom": 0.039}, "structure_from_the_learned_potential": {"cubic_cell_side_angstrom": 13.89, "positions_angstrom": {"Ga": [[5.282, 11.503, 2.693], [4.766, 13.28, 11.217], [3.032, 2.524, 4.064], [1.675, 3.199, 0.934], [10.798, 13.343, 8.04], [10.931, 11.189, 11.201]], "Se": [[5.689, 10.771, 6.513], [2.849, 6.712, 6.584], [2.33, 3.908, 12.605], [11.223, 11.278, 2.568], [2.378, 12.986, 10.98], [2.347, 12.608, 7.168], [13.145, 13.254, 8.583], [4.136, 1.14, 5.685], [6.302, 9.353, 3.191], [0.643, 12.984, 1.619], [11.46, 13.245, 12.37], [2.181, 7.085, 0.483], [11.543, 5.606, 5.288], [3.183, 8.299, 4.839], [6.529, 7.21, 6.223], [12.888, 10.23, 10.153], [12.622, 2.698, 10.385], [7.981, 4.226, 12.377], [0.885, 9.651, 2.228], [4.928, 4.422, 4.26], [10.556, 2.329, 3.48], [0.968, 3.575, 4.539], [10.062, 9.839, 13.04], [5.122, 0.262, 8.988], [12.474, 2.713, 6.916], [9.678, 4.749, 8.709], [6.187, 11.376, 11.554], [4.003, 11.346, 0.605], [3.342, 12.005, 4.016], [5.226, 4.094, 7.808], [7.906, 7.373, 0.216], [8.322, 5.014, 3.378], [2.194, 10.488, 8.194], [10.211, 13.198, 5.647], [1.927, 2.087, 8.604], [7.667, 7.966, 10.514], [10.819, 9.519, 5.909], [3.241, 1.679, 1.861], [7.722, 2.18, 5.885], [9.536, 1.31, 8.924], [4.907, 6.577, 11.798], [13.669, 11.792, 5.108], [13.447, 1.997, 0.828], [5.234, 4.891, 0.961], [6.935, 1.649, 2.294], [10.91, 6.508, 11.854]], "Si": [[2.877, 0.015, 8.985], [13.588, 1.594, 8.593], [11.417, 11.462, 4.858], [4.842, 5.677, 6.232], [5.544, 2.881, 5.904], [5.371, 8.906, 5.201], [2.308, 11.463, 2.082], [13.47, 11.408, 2.868], [6.523, 5.789, 13.202], [11.084, 2.932, 8.727], [10.557, 4.602, 3.456], [8.327, 2.762, 3.75], [3.595, 5.606, 13.409], [9.137, 7.931, 12.252], [10.882, 6.483, 9.576]], "Te": [[7.401, 13.137, 3.06], [9.145, 0.318, 12.583], [9.193, 11.648, 9.291], [9.471, 8.451, 8.743], [12.04, 3.704, 13.526], [6.328, 2.856, 10.997], [11.722, 7.879, 4.07], [4.622, 9.894, 8.652], [13.178, 6.61, 8.535], [1.426, 5.292, 2.52], [7.53, 12.19, 13.581], [0.21, 9.093, 12.032], [5.236, 1.296, 12.936], [11.79, 5.718, 1.553], [0.753, 6.656, 10.859]]}}, "structure_relaxed_by_dft": {"cubic_cell_side_angstrom": 13.89, "positions_angstrom": {"Ga": [[5.361, 11.694, 3.038], [4.786, 13.005, 11.247], [2.752, 3.149, 3.8], [1.276, 3.239, 0.52], [10.752, 13.232, 7.962], [11.501, 10.729, 11.571]], "Se": [[5.962, 10.926, 7.309], [2.783, 7.232, 6.96], [2.254, 3.88, 12.314], [11.367, 11.416, 2.543], [2.448, 13.419, 11.531], [2.34, 12.277, 7.824], [13.038, 13.193, 8.566], [3.624, 1.585, 5.398], [6.639, 9.804, 3.851], [0.835, 13.252, 2.201], [11.939, 12.847, 12.692], [2.825, 6.912, 0.682], [11.463, 5.586, 5.032], [3.186, 9.089, 5.435], [6.416, 7.355, 6.505], [13.281, 9.852, 10.243], [12.341, 2.694, 10.206], [8.219, 4.064, 11.913], [1.041, 9.807, 2.125], [4.742, 4.891, 4.369], [10.16, 2.407, 3.744], [1.024, 4.762, 4.098], [10.246, 9.533, 13.208], [5.053, 0.289, 9.132], [12.524, 2.586, 6.745], [9.627, 4.763, 8.255], [5.887, 10.889, 11.305], [4.215, 11.527, 0.906], [3.396, 11.906, 4.384], [4.741, 4.294, 7.885], [7.957, 7.131, 13.787], [7.996, 5.157, 3.359], [2.388, 10.483, 9.264], [9.917, 12.665, 5.792], [1.776, 2.012, 8.669], [7.858, 8.003, 10.36], [10.309, 9.157, 5.249], [3.06, 2.223, 1.695], [7.281, 2.498, 6.051], [9.376, 1.276, 8.375], [4.96, 6.248, 11.553], [13.525, 11.311, 5.299], [13.207, 1.94, 0.765], [5.505, 4.394, 0.552], [6.583, 1.869, 2.435], [11.077, 6.445, 11.396]], "Si": [[2.783, 0.083, 9.365], [13.445, 1.517, 8.55], [11.305, 11.179, 4.841], [4.575, 6.02, 6.428], [5.112, 3.174, 5.901], [5.467, 9.293, 5.713], [2.454, 11.624, 2.317], [13.594, 11.448, 3.003], [6.702, 5.477, 12.849], [10.956, 2.902, 8.396], [10.219, 4.651, 3.343], [7.939, 2.939, 3.915], [3.757, 5.278, 13.252], [9.341, 7.807, 12.083], [10.889, 6.497, 9.115]], "Te": [[7.35, 13.411, 3.136], [9.925, 13.884, 11.539], [9.608, 11.588, 9.817], [9.458, 8.532, 8.429], [11.337, 3.217, 13.56], [6.609, 2.293, 11.009], [11.939, 7.759, 3.834], [4.921, 9.699, 9.301], [13.165, 6.778, 8.064], [0.754, 5.678, 1.74], [8.387, 13.234, 13.874], [0.83, 8.429, 11.745], [5.975, 0.61, 13.158], [11.271, 5.498, 1.192], [0.671, 5.97, 10.239]]}}, "run_times": ["a learned potential's quench at 0.5 K/ps in LAMMPS, 4 melts to a run, 4 runs (400 atoms): 4,539 to 4,726 s each on 4 vCPUs (AMD EPYC, Intel Xeon).", "a learned potential's quench of 6 small cells in LAMMPS (80 atoms): 264 s on 4 vCPUs (AMD EPYC).", "r²SCAN-D3 relaxation, 6 runs (77 to 82 atoms): 179 to 562 s each on 16 vCPUs (AMD EPYC, Intel Xeon).", "r²SCAN-D3 single point, 6 runs (77 to 82 atoms): 9 to 19 s each on 16 vCPUs (AMD EPYC, Intel Xeon).", "HSE06 single point, 6 runs (77 to 82 atoms): 26 to 47 s each on 16 vCPUs (AMD EPYC, Intel Xeon)."]}